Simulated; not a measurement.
{"material": "P4₂/mnm GeO₂(101) on I4₁/a SrMoO₄(101)", "family": "junctions of semiconductors and insulators", "design": {"substrate": "SrMoO4", "film": "GeO2", "fit": 1}, "method": "One abrupt interface between two stoichiometric slabs in vacuum, at 0 K, with the film strained to the substrate. Indices are on the axes of each space group's standard setting. Each crystal was relaxed beforehand in r²SCAN+rVV10 in VASP. The learned potential PET-MAD ranked its faces and endings, and with D3 chose the arrangement, and but for magnetic metals and some other magnets set the film's thinning and inner displacements and each slab's far face, which DFT holds as they are. r²SCAN+rVV10 in our DFT code (PAW, 480 eV, dipole correction) relaxed up to 6 Å on each side of the interface, and the same atoms of each slab alone, for up to three pairs of endings. The values are those of the pair with the highest work of separation less the cost of its two cuts, which is the potential's less what the bare slabs gain in DFT. Band edges are those of the unstrained bulk crystals in HSE06, plus any spin–orbit shift from r²SCAN in VASP, lined up by the atoms' potentials in each slab's middle, and followed to the interface along any field there.", "check_against_measurements": {"summary": "The valence offsets were compared with published measurements on 103 pairs, whatever face was measured, and the conduction offsets on 40, many of them derived from measured gaps. They were 0.91 and 0.93 eV off (root mean square). Half of the valence offsets were within 0.38 eV, but 19 missed by over 1 eV, and the worst by 3.9 eV. Sorted afterwards, those with a face that is said to be made neutral by a partly filled plane, or with a warning of a field, did no better than predicting no change, and those with a gap of over 6 eV were about 1.2 eV off. The work and the dipole are unchecked. About a fifth of the library was added after this comparison: most of its magnets, ordered alloys and semimetals, every crystal of over 24 atoms, and those with Pr, Nd or a noble gas.", "properties": {"valence offset": {"bar": "missed, with a mean error in a change of 0.92 eV, against a bar of 0.35 and 1.76 for predicting no change", "least_change_taken_as_resolved": "0.95 eV"}, "conduction offset": {"bar": "missed, with a mean error in a change of 0.70 eV, against a bar of 0.35 and 1.42 for predicting no change", "least_change_taken_as_resolved": "0.95 eV"}}}, "known_limit": "Our DFT code often warns that a k-mesh, which is shifted off Γ, lacks the crystal's symmetry. For 107 bulk crystals with that warning, the HSE06 gaps were within 0.1 eV of VASP's. Its effect on the slabs is untested.", "warnings": ["Nothing tests how far the two crystals would react in time, or whether this interface could be grown. Other faces, endings or oxygen contents can give very different values."], "substrate": {"formula": "SrMoO4", "space_group": "I4_1/a", "lattice_lengths_A": [5.392, 5.392, 11.893], "face": "(101)", "cells_in_the_ending": 1, "outer_planes_before_relaxing": "SrO, O at 0.5 Å, O at 0.9 Å, MoO at 1.4 Å", "on_the_relaxed_bare_face": "each element's outermost atom lies at a depth of 0.0 Å for O, 0.3 Å for Sr and 1.2 Å for Mo", "hse06_gap_eV": 5.18, "r2scan_rvv10_gap_without_spin_orbit_coupling_eV": 4.1, "spin_orbit_coupling_included": true, "bare_ionisation_energy_eV": 6.68, "bare_electron_affinity_eV": 1.5}, "film": {"formula": "GeO2", "space_group": "P4_2/mnm", "lattice_lengths_A": [4.4, 4.4, 2.875], "face": "(101)", "cells_in_the_ending": 1, "outer_planes_before_relaxing": "O₂, Ge₂ at 0.7 Å, O₂ at 1.5 Å, O₂ at 2.4 Å", "on_the_relaxed_bare_face": "each element's outermost atom lies at a depth of 0.0 Å for O and 0.9 Å for Ge", "note": "The lattice lengths are the unstrained crystal's, and the bare levels the strained film's.", "hse06_gap_eV": 3.75, "r2scan_rvv10_gap_without_spin_orbit_coupling_eV": 2.51, "spin_orbit_coupling_included": true, "bare_ionisation_energy_eV": 8.52, "bare_electron_affinity_eV": 4.77}, "fit": "3 cells of GeO₂(101) on 2 of SrMoO₄(101), with [10-1] along [010], in 70.4 Å² and 240 atoms; the film is strained by +2.6% and −1.1% in the plane and −0.3% along its normal", "values": {"valence_offset_eV": -0.24, "conduction_offset_eV": -1.68, "work_of_separation_J_per_m2": 0.63, "shortest_distance_across_A": 1.89, "interface_dipole_eV": 1.6, "alignment": "staggered (type II), with the lower conduction edge in GeO₂ and the higher valence edge in SrMoO₄"}, "standard_errors": {}, "definitions": {"valence_offset_eV": "The film's valence edge less the substrate's.", "conduction_offset_eV": "The film's conduction edge less the substrate's.", "work_of_separation_J_per_m2": "The energy to part the interface into two relaxed slabs, with the film still strained.", "shortest_distance_across_A": "The shortest distance between an atom of the substrate and one of the film.", "interface_dipole_eV": "How far joining raises the film's levels against the substrate's, from where a common vacuum level puts them."}, "search": ["the learned potential PET-MAD, with D3's dispersion, relaxed 32 placings, and has a work of separation of 0.64 J/m² for this one", "SrMoO₄ ends, before relaxing and in one cell of its face, in SrO, O at 0.5 Å, O at 0.9 Å, MoO at 1.4 Å", "GeO₂ ends, before relaxing and in one cell of its face, in O₂, Ge₂ at 0.7 Å, O₂ at 1.5 Å, O₂ at 2.4 Å"], "other_endings": [], "bonding": "shortest distance across 1.89 Å (Ge–O, the film's atom first); contacts within 1.17 times their covalent radii and 0.7 Å of both atoms' shortest: Ge–O 1.4 per nm² at 1.89 Å, O–Sr 5.7 per nm² at 2.52–2.78 Å", "structure": {"cell_A": [[5.392, 0.0, 0.0], [0.0, 13.058, 0.0], [0.0, 0.0, 51.84]], "symbols": "Sr O O O Mo O O Mo O O O Sr Sr O O O Mo O O Mo O O O Sr Sr O O O Mo O O Mo O O O Sr Sr O O O Mo O O Mo O O O Sr Sr O O O Mo O O Mo O O O Sr Sr O O O Mo O O Mo O O O Sr Sr O O O Mo O O Mo O O O Sr Sr O O O Mo O O Mo O O O Sr O O Ge Ge O O O O Ge Ge O O O O Ge Ge O O O O Ge Ge O O O O Ge Ge O O O O Ge Ge O O O O Ge Ge O O O O Ge Ge O O O O Ge Ge O O O O Ge Ge O O O O Ge Ge O O O O Ge Ge O O O O Ge Ge O O O O Ge Ge O O O O Ge Ge O O O O Ge Ge O O O O Ge Ge O O O O Ge Ge O O O O Ge Ge O O O O Ge Ge O O O O Ge Ge O O O O Ge Ge O O O O Ge Ge O O O O Ge Ge O O", "substrate_atoms": 96, "positions_from_the_learned_potential_A": [[2.76, 1.5, 6.83], [1.64, 6.13, 6.53], [3.32, 3.85, 6.91], [0.67, 2.8, 7.44], [2.7, 5.31, 7.68], [4.09, 6.39, 8.0], [4.12, 1.33, 8.82], [0.01, 2.55, 9.05], [1.89, 4.92, 9.22], [4.63, 3.97, 9.79], [1.33, 1.98, 10.09], [5.39, 6.34, 10.25], [2.7, 3.67, 11.47], [4.12, 1.54, 11.6], [3.46, 6.07, 11.94], [0.76, 5.15, 12.36], [5.39, 0.96, 12.7], [1.27, 2.17, 12.98], [4.12, 3.58, 13.63], [5.39, 4.78, 13.92], [4.63, 0.6, 14.26], [4.63, 6.2, 14.68], [1.27, 4.21, 15.02], [2.7, 2.08, 15.15], [2.7, 5.9, 16.38], [4.12, 3.77, 16.51], [0.76, 1.77, 16.85], [3.46, 0.85, 17.27], [5.39, 3.19, 17.61], [1.27, 4.4, 17.89], [4.12, 5.8, 18.55], [2.7, 0.48, 18.83], [4.63, 2.82, 19.17], [1.93, 1.9, 19.59], [1.28, 6.45, 19.92], [2.7, 4.3, 20.07], [0.03, 1.62, 21.33], [4.1, 6.06, 21.36], [0.75, 4.03, 21.7], [3.44, 3.05, 22.09], [5.37, 5.45, 22.46], [3.98, 0.06, 22.75], [1.49, 1.42, 23.5], [2.74, 2.7, 23.7], [4.58, 5.1, 23.96], [1.95, 4.07, 24.45], [4.05, 2.18, 24.74], [5.32, 0.0, 24.83], [0.06, 8.03, 6.83], [4.34, 12.66, 6.53], [0.62, 10.38, 6.91], [3.37, 9.33, 7.44], [0.0, 11.83, 7.68], [1.4, 12.91, 8.0], [1.42, 7.86, 8.82], [2.71, 9.08, 9.05], [4.59, 11.45, 9.22], [1.94, 10.5, 9.79], [4.03, 8.51, 10.09], [2.69, 12.87, 10.25], [5.39, 10.2, 11.47], [1.42, 8.07, 11.6], [0.76, 12.6, 11.94], [3.46, 11.68, 12.36], [2.7, 7.49, 12.7], [3.97, 8.7, 12.98], [1.42, 10.11, 13.63], [2.7, 11.31, 13.92], [1.93, 7.12, 14.26], [1.93, 12.73, 14.68], [3.97, 10.73, 15.02], [5.39, 8.61, 15.15], [5.39, 12.43, 16.38], [1.42, 10.3, 16.51], [3.46, 8.3, 16.85], [0.76, 7.38, 17.27], [2.7, 9.72, 17.61], [3.97, 10.93, 17.89], [1.42, 12.33, 18.55], [5.39, 7.01, 18.83], [1.93, 9.35, 19.17], [4.63, 8.43, 19.59], [3.97, 12.96, 19.91], [5.38, 10.83, 20.12], [2.7, 8.12, 21.31], [1.37, 12.47, 21.45], [3.41, 10.51, 21.75], [0.8, 9.43, 22.42], [2.68, 11.93, 22.53], [1.22, 6.69, 22.82], [4.03, 8.06, 23.64], [0.0, 9.12, 23.95], [1.98, 11.6, 24.11], [4.68, 10.63, 24.39], [1.03, 8.4, 25.39], [2.56, 6.36, 24.87], [0.72, 12.3, 45.31], [3.42, 11.6, 45.31], [4.89, 11.33, 44.41], [2.2, 12.57, 44.41], [3.26, 0.76, 43.7], [0.56, 1.38, 43.7], [1.93, 12.05, 42.69], [4.62, 11.84, 42.69], [0.67, 10.81, 41.98], [3.36, 0.03, 41.98], [4.85, 0.89, 41.22], [2.15, 1.24, 41.22], [3.46, 12.17, 40.34], [0.76, 11.73, 40.34], [2.25, 10.86, 39.59], [4.95, 13.04, 39.59], [1.08, 0.84, 38.85], [3.78, 1.3, 38.85], [5.04, 12.18, 37.92], [2.34, 11.72, 37.92], [3.86, 10.86, 37.19], [1.17, 13.04, 37.19], [2.69, 0.84, 36.45], [5.39, 1.3, 36.45], [1.26, 12.18, 35.52], [3.95, 11.72, 35.53], [0.09, 10.86, 34.79], [2.78, 13.04, 34.79], [4.3, 0.84, 34.05], [1.61, 1.3, 34.05], [2.87, 12.18, 33.12], [0.17, 11.72, 33.13], [1.7, 10.86, 32.39], [4.4, 13.04, 32.39], [0.51, 0.83, 31.64], [3.22, 1.32, 31.67], [4.43, 12.16, 30.71], [1.75, 11.75, 30.75], [3.18, 10.87, 29.98], [0.57, 13.02, 30.0], [2.15, 0.96, 29.37], [4.81, 1.33, 29.32], [0.74, 12.38, 28.33], [3.27, 11.7, 28.25], [4.25, 10.38, 27.56], [2.14, 0.31, 27.71], [3.65, 0.75, 26.87], [0.93, 1.36, 26.73], [0.72, 3.59, 45.31], [3.42, 2.9, 45.31], [4.89, 2.62, 44.41], [2.2, 3.86, 44.41], [3.26, 5.11, 43.7], [0.56, 5.73, 43.7], [1.93, 3.35, 42.69], [4.62, 3.14, 42.69], [0.67, 2.1, 41.98], [3.36, 4.38, 41.98], [4.85, 5.24, 41.22], [2.15, 5.6, 41.22], [3.46, 3.46, 40.34], [0.76, 3.02, 40.34], [2.25, 2.16, 39.59], [4.95, 4.33, 39.59], [1.08, 5.19, 38.85], [3.78, 5.65, 38.85], [5.04, 3.48, 37.92], [2.34, 3.01, 37.92], [3.86, 2.16, 37.19], [1.17, 4.33, 37.19], [2.69, 5.19, 36.45], [5.39, 5.65, 36.45], [1.26, 3.48, 35.52], [3.95, 3.01, 35.53], [0.09, 2.16, 34.79], [2.78, 4.33, 34.79], [4.3, 5.19, 34.05], [1.61, 5.65, 34.05], [2.87, 3.48, 33.12], [0.17, 3.01, 33.13], [1.7, 2.16, 32.39], [4.4, 4.33, 32.39], [0.53, 5.18, 31.66], [3.22, 5.67, 31.63], [4.49, 3.46, 30.75], [1.79, 3.05, 30.76], [3.32, 2.22, 30.03], [0.63, 4.28, 30.02], [2.13, 5.17, 29.32], [4.88, 5.55, 29.34], [0.7, 3.44, 28.28], [3.38, 3.02, 28.25], [4.87, 1.97, 27.64], [2.2, 4.49, 27.65], [3.64, 5.11, 26.75], [0.97, 5.62, 26.81], [0.72, 7.94, 45.31], [3.42, 7.25, 45.31], [4.89, 6.98, 44.41], [2.2, 8.21, 44.41], [3.26, 9.46, 43.7], [0.56, 10.08, 43.7], [1.93, 7.7, 42.69], [4.62, 7.49, 42.69], [0.67, 6.46, 41.98], [3.36, 8.73, 41.98], [4.85, 9.6, 41.22], [2.15, 9.95, 41.22], [3.46, 7.82, 40.34], [0.76, 7.38, 40.34], [2.25, 6.51, 39.59], [4.95, 8.69, 39.59], [1.08, 9.54, 38.85], [3.78, 10.0, 38.85], [5.04, 7.83, 37.92], [2.34, 7.37, 37.92], [3.86, 6.51, 37.19], [1.17, 8.69, 37.19], [2.69, 9.54, 36.45], [5.39, 10.0, 36.45], [1.26, 7.83, 35.52], [3.95, 7.37, 35.53], [0.09, 6.51, 34.79], [2.78, 8.69, 34.79], [4.3, 9.54, 34.05], [1.61, 10.0, 34.05], [2.87, 7.83, 33.12], [0.17, 7.37, 33.13], [1.7, 6.51, 32.39], [4.4, 8.69, 32.39], [0.48, 9.57, 31.61], [3.16, 9.97, 31.61], [4.5, 7.8, 30.72], [1.78, 7.39, 30.68], [3.31, 6.56, 29.96], [0.6, 8.67, 29.94], [1.91, 9.63, 29.1], [4.59, 9.89, 29.24], [0.55, 7.88, 28.11], [3.46, 7.2, 28.27], [4.87, 6.18, 27.66], [1.48, 9.09, 27.13], [3.15, 9.4, 26.61], [0.38, 10.46, 26.77]], "relaxed_positions_A": [[2.76, 1.5, 6.83], [1.64, 6.13, 6.53], [3.32, 3.85, 6.91], [0.67, 2.8, 7.44], [2.7, 5.31, 7.68], [4.09, 6.39, 8.0], [4.12, 1.33, 8.82], [0.01, 2.55, 9.05], [1.89, 4.92, 9.22], [4.63, 3.97, 9.79], [1.33, 1.98, 10.09], [5.39, 6.34, 10.25], [2.7, 3.67, 11.47], [4.12, 1.54, 11.6], [3.46, 6.07, 11.94], [0.76, 5.15, 12.36], [5.39, 0.96, 12.7], [1.27, 2.17, 12.98], [4.12, 3.58, 13.63], [5.39, 4.78, 13.92], [4.63, 0.6, 14.26], [4.63, 6.2, 14.68], [1.27, 4.21, 15.02], [2.7, 2.08, 15.15], [2.7, 5.9, 16.38], [4.12, 3.77, 16.51], [0.76, 1.77, 16.85], [3.46, 0.85, 17.27], [5.39, 3.19, 17.61], [1.27, 4.4, 17.89], [4.12, 5.8, 18.55], [2.7, 0.48, 18.83], [4.63, 2.82, 19.17], [1.93, 1.9, 19.59], [1.26, 6.44, 19.94], [2.7, 4.29, 20.05], [0.03, 1.63, 21.3], [4.08, 6.04, 21.37], [0.77, 4.04, 21.73], [3.46, 3.07, 22.13], [5.37, 5.45, 22.45], [4.0, 0.08, 22.74], [1.54, 1.42, 23.51], [2.78, 2.69, 23.74], [4.61, 5.1, 23.97], [1.98, 4.03, 24.53], [4.11, 2.18, 24.77], [5.36, -0.02, 24.78], [0.06, 8.03, 6.83], [4.34, 12.66, 6.53], [0.62, 10.38, 6.91], [3.37, 9.33, 7.44], [0.0, 11.83, 7.68], [1.4, 12.91, 8.0], [1.42, 7.86, 8.82], [2.71, 9.08, 9.05], [4.59, 11.45, 9.22], [1.94, 10.5, 9.79], [4.03, 8.51, 10.09], [2.69, 12.87, 10.25], [5.39, 10.2, 11.47], [1.42, 8.07, 11.6], [0.76, 12.6, 11.94], [3.46, 11.68, 12.36], [2.7, 7.49, 12.7], [3.97, 8.7, 12.98], [1.42, 10.11, 13.63], [2.7, 11.31, 13.92], [1.93, 7.12, 14.26], [1.93, 12.73, 14.68], [3.97, 10.73, 15.02], [5.39, 8.61, 15.15], [5.39, 12.43, 16.38], [1.42, 10.3, 16.51], [3.46, 8.3, 16.85], [0.76, 7.38, 17.27], [2.7, 9.72, 17.61], [3.97, 10.93, 17.89], [1.42, 12.33, 18.55], [5.39, 7.01, 18.83], [1.93, 9.35, 19.17], [4.63, 8.43, 19.59], [3.96, 12.96, 19.93], [5.38, 10.84, 20.08], [2.7, 8.12, 21.27], [1.37, 12.48, 21.46], [3.41, 10.52, 21.74], [0.81, 9.44, 22.38], [2.69, 11.95, 22.52], [1.2, 6.72, 22.83], [4.03, 8.05, 23.62], [0.01, 9.11, 23.91], [2.01, 11.6, 24.1], [4.71, 10.61, 24.37], [1.05, 8.37, 25.37], [2.57, 6.34, 24.82], [0.71, 12.29, 45.27], [3.41, 11.59, 45.27], [4.88, 11.32, 44.37], [2.19, 12.56, 44.37], [3.25, 0.75, 43.65], [0.55, 1.37, 43.65], [1.92, 12.05, 42.65], [4.61, 11.84, 42.65], [0.65, 10.8, 41.94], [3.35, 0.02, 41.94], [4.84, 0.88, 41.18], [2.14, 1.23, 41.18], [3.45, 12.16, 40.3], [0.75, 11.72, 40.3], [2.24, 10.85, 39.54], [4.94, 13.03, 39.54], [1.07, 0.83, 38.81], [3.76, 1.29, 38.81], [5.03, 12.17, 37.88], [2.33, 11.71, 37.88], [3.85, 10.85, 37.15], [1.16, 13.03, 37.14], [2.68, 0.83, 36.41], [5.38, 1.29, 36.41], [1.25, 12.17, 35.48], [3.94, 11.71, 35.48], [0.07, 10.85, 34.75], [2.77, 13.03, 34.74], [4.29, 0.83, 34.01], [1.6, 1.29, 34.01], [2.86, 12.17, 33.08], [0.16, 11.71, 33.08], [1.69, 10.85, 32.35], [4.38, 13.03, 32.35], [0.49, 0.84, 31.61], [3.22, 1.31, 31.64], [4.42, 12.14, 30.68], [1.76, 11.75, 30.72], [3.17, 10.85, 29.94], [0.56, 13.01, 29.96], [2.14, 0.95, 29.34], [4.8, 1.33, 29.28], [0.74, 12.35, 28.31], [3.27, 11.68, 28.21], [4.28, 10.38, 27.52], [2.13, 0.29, 27.68], [3.65, 0.71, 26.85], [0.92, 1.34, 26.72], [0.71, 3.58, 45.27], [3.41, 2.89, 45.27], [4.88, 2.62, 44.37], [2.19, 3.85, 44.37], [3.25, 5.1, 43.65], [0.55, 5.72, 43.65], [1.92, 3.34, 42.65], [4.61, 3.13, 42.65], [0.65, 2.1, 41.94], [3.35, 4.37, 41.94], [4.84, 5.24, 41.18], [2.14, 5.59, 41.18], [3.45, 3.45, 40.3], [0.75, 3.02, 40.3], [2.24, 2.15, 39.54], [4.94, 4.32, 39.54], [1.07, 5.18, 38.81], [3.76, 5.64, 38.81], [5.03, 3.47, 37.88], [2.33, 3.01, 37.88], [3.85, 2.15, 37.15], [1.16, 4.32, 37.14], [2.68, 5.18, 36.41], [5.38, 5.64, 36.41], [1.25, 3.47, 35.48], [3.94, 3.01, 35.48], [0.07, 2.15, 34.75], [2.77, 4.32, 34.74], [4.29, 5.18, 34.01], [1.6, 5.64, 34.01], [2.86, 3.47, 33.08], [0.16, 3.01, 33.08], [1.69, 2.15, 32.35], [4.38, 4.32, 32.35], [0.52, 5.18, 31.63], [3.21, 5.66, 31.6], [4.48, 3.45, 30.71], [1.78, 3.04, 30.72], [3.31, 2.2, 29.99], [0.62, 4.28, 29.97], [2.13, 5.16, 29.26], [4.87, 5.55, 29.3], [0.69, 3.44, 28.22], [3.37, 3.0, 28.19], [4.85, 1.96, 27.58], [2.19, 4.47, 27.6], [3.64, 5.11, 26.74], [0.98, 5.64, 26.79], [0.71, 7.94, 45.27], [3.41, 7.24, 45.27], [4.88, 6.97, 44.37], [2.19, 8.21, 44.37], [3.25, 9.45, 43.65], [0.55, 10.07, 43.65], [1.92, 7.69, 42.65], [4.61, 7.48, 42.65], [0.65, 6.45, 41.94], [3.35, 8.73, 41.94], [4.84, 9.59, 41.18], [2.14, 9.94, 41.18], [3.45, 7.81, 40.3], [0.75, 7.37, 40.3], [2.24, 6.5, 39.54], [4.94, 8.68, 39.54], [1.07, 9.53, 38.81], [3.76, 9.99, 38.81], [5.03, 7.82, 37.88], [2.33, 7.36, 37.88], [3.85, 6.5, 37.15], [1.16, 8.68, 37.14], [2.68, 9.53, 36.41], [5.38, 9.99, 36.41], [1.25, 7.82, 35.48], [3.94, 7.36, 35.48], [0.07, 6.5, 34.75], [2.77, 8.68, 34.74], [4.29, 9.53, 34.01], [1.6, 9.99, 34.01], [2.86, 7.82, 33.08], [0.16, 7.36, 33.08], [1.69, 6.5, 32.35], [4.38, 8.68, 32.35], [0.48, 9.55, 31.57], [3.15, 9.96, 31.58], [4.5, 7.78, 30.69], [1.76, 7.38, 30.64], [3.3, 6.55, 29.93], [0.59, 8.67, 29.9], [1.92, 9.63, 29.09], [4.6, 9.88, 29.21], [0.56, 7.89, 28.08], [3.46, 7.22, 28.24], [4.87, 6.19, 27.63], [1.5, 9.06, 27.06], [3.17, 9.4, 26.57], [0.42, 10.44, 26.74]], "largest_force_eV_per_A": 0.171}, "run_times": ["structure search with the learned potential PET-MAD and D3 (240 atoms): 1,027 s on 16 vCPUs (AMD EPYC).", "r²SCAN+rVV10 potentials and edges of a bulk crystal in our DFT code, 2 runs (6 to 12 atoms): 4 to 10 s each on 16 vCPUs (AMD EPYC, Intel Xeon).", "HSE06 band edges of a bulk crystal in our DFT code, 2 runs (6 to 12 atoms): 5 to 11 s each on 16 vCPUs (AMD EPYC).", "r²SCAN+rVV10 relaxation of a slab in our DFT code, 3 runs (96 to 240 atoms): 132 to 2,911 s each on 16 vCPUs (Intel Xeon).", "r²SCAN+rVV10 single point of a slab in our DFT code, 3 runs (96 to 240 atoms): 40 to 419 s each on 16 vCPUs (AMD EPYC, Intel Xeon)."]}